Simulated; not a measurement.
{"reaction": "Ru(acac)2(CO)2 + SiH(CH3)3 → RuH(acac)(CO)2 + Si(CH3)3(OC(CH3)(CHC(CH3)(O)))", "what": "Exchange of ligands in the gas: acac on Ru changes places with H on the Si of SiH(CH3)3.", "abbreviations": {"acac": "acetylacetonate, C5H7O2"}, "about": "One reaction of two uncharged molecules in the gas. The first is a precursor for atomic layer or chemical vapour deposition, a fragment of one or the product of its earlier exchanges, and the other a co-reactant, etchant, by-product or radical that it may meet. Such reactions run where doses overlap, and are only analogues of those on a surface. The reaction was listed by rule, so the same pair may react faster in another way, and its molecules may never have been made. Each is taken as a monomer, though some, such as BH3 and many of Al's, dimerise. Formulas show which atoms are joined, and no multiple bonds.", "method": {"program": "PySCF 2.15.1, in Gaussian basis sets with density fitting. Elements beyond Kr have scalar-relativistic core potentials, and lighter ones no relativity.", "search": "The learned potential OrbMol-v2 searched each molecule's shapes, conformers and spins. It sought the path from random guesses with the bonds half made, and by drawing the free molecules together, and followed each saddle down on both sides. Isomers of one complex are taken to interconvert freely.", "structures": "The lowest few forms of each molecule and the lowest path's saddles were relaxed in ωB97X-D3(BJ), in def2-TZVP with def2-SVP on C and H. So were that path's intermediates, and the reactants' complex and the deepest one where the potential binds them by over 34 kJ/mol, in one whole spin. That functional also gave the harmonic vibrations (by finite differences), the dipoles, the Mayer bond orders and the Hirshfeld charges, whose free atoms are spherical, spin-restricted Hartree–Fock ones.", "energies": "Single points on those structures in def2-TZVPD, with no counterpoise correction. ωB97M-V is the main method, and each molecule has the spin that is lowest in it. Open shells are unrestricted, and so is a singlet saddle, pair's complex or molecule with a partly filled d shell, where ωB97X-D3(BJ) finds that lower. Those states were tested for stability only in that functional, from which the others start. The d⁰ molecules of Cr, Ru and Os were tested too, unless a doubt says otherwise, but are taken as open shells only where all four functionals prefer that by 8 kJ/mol or more, since exact exchange favours it. Other singlet molecules are restricted and untested. r²SCAN has no exact exchange, and usually puts barriers too low. Spin–orbit coupling is left out, but for the levels of free O, OH and halogen atoms, which are from separate first-order PBE0 runs in our DFT code.", "thermal_terms": "Ideal gases at 1 bar, of rigid rotors with unscaled harmonic vibrations, each in one conformer. The entropy of modes under about 100 cm⁻¹ is damped by Grimme's formula. All the methods share these terms.", "rates": "Transition-state theory from the free reactants over each saddle, with Eckart's tunnelling. That is in series with their meeting, as hard spheres 5 Å across, and with the products' parting, by detailed balance with such a meeting (or for a single product, with its falling apart at kT/h). They're forward rates, in the limit of high pressure, with any complex in a steady state. An error of 10 kJ/mol changes one eightfold at 300 °C. The shared entropies' error can be tenfold too, and isn't in the spread."}, "known_errors": ["Against measurements on small molecules, ωB97M-V missed three of our five marks. Its reaction enthalpies are off by 7 kJ/mol on average (8%) in 27 cases with no transition metal, which passed, and by 20 (24%) in 14 with one, which missed. Its 16 rates of abstraction are off threefold on average, which passed. Its 12 other rates are off twentyfold, and their changes between like cases by 106%, which missed. The worst are its only two of transition metals: Ti(NMe2)4 with NH3 is ten million times too slow, for no known reason, and Fe(CO)4 with H2, which changes spin, 20,000 times too fast. Its 20 activation energies are off by 7 kJ/mol (42%), which missed. In that order CCSD(T), which lacks that Ti case, is off by 6%, 16%, elevenfold, eightfold and 21%. Four more cases have no calculated rate. Nearly all the rates are of silanes and germanes, and none is of Mo, W, Ru, Rh or Ir, nor of an exchange between centres, a silylation, an addition to an oxo or a transfer of O.", "In 47 random cases with a rate, most of them small, a separate search from other random starts gave one over ten times higher in 1 (2%), by 300,000 times, and over ten times lower in 2.", "DFT refines only the potential's lowest saddle for a stage, unless that fails. "], "molecules": {"Ru(acac)2(CO)2": {"spin": "singlet", "reacting_bonds": ["Ru–O 2.05 Å, order 0.52; summed over that group's 2 donor atoms, 0.96"], "charges_e": ["Ru +0.45"], "dipole_D": 2.99, "symmetry_number": 2}, "SiH(CH3)3": {"spin": "singlet", "reacting_bonds": ["Si–H 1.49 Å, order 0.94"], "charges_e": ["Si +0.36"], "dipole_D": 0.64, "symmetry_number": 3}, "RuH(acac)(CO)2": {"spin": "singlet", "reacting_bonds": ["Ru–H 1.54 Å, order 0.95"], "charges_e": ["Ru +0.36"], "dipole_D": 3.61, "symmetry_number": 1}, "Si(CH3)3(OC(CH3)(CHC(CH3)(O)))": {"spin": "singlet", "reacting_bonds": ["Si–O 1.68 Å, order 1.01"], "charges_e": ["Si +0.45"], "dipole_D": 4.16, "symmetry_number": 1}}, "reaction_enthalpy_at_298_K_kJ_mol": {"ωB97M-V": 12.4, "PW6B95-D3(BJ)": 5.3, "PBE0-D3(BJ)": 2.8, "r²SCAN-D4": 20.4, "range": "17.6 kJ/mol, 172% of their mean size", "signs": "agree"}, "of_which_zero_point_kJ_mol": -2.2, "reaction_entropy_at_298_K_J_mol_K": 44.3, "ωB97M-V_reaction_free_energy_at_1_bar_kJ_mol": {"100 °C": -4.0, "200 °C": -8.3, "300 °C": -12.5, "400 °C": -16.8}, "paths": [{"whole_spin": "singlet", "tries": 176, "path": "The lowest found. A lower one may exist.", "stages": [{"saddle_between": "the reactants' complex and the products' complex, by descents on the potential, whose saddle is like this one", "imaginary_mode_cm-1": "87i", "enthalpy_over_the_free_reactants_at_298_K_kJ_mol": {"ωB97M-V": 71.1, "PW6B95-D3(BJ)": 69.2, "PBE0-D3(BJ)": 69.5, "r²SCAN-D4": 71.4, "range": "2.2 kJ/mol, 3% of their mean size", "signs": "agree"}, "of_which_zero_point_kJ_mol": 3.8, "entropy_at_298_K_J_mol_K": -187.3, "parting": ["Ru–O 2.09 Å, order 0.32", "Si–H 1.70 Å, order 0.39"], "forming": ["Ru–H 1.65 Å, order 0.54", "Si–O 1.97 Å, order 0.53"], "other_bonds_between_the_two": ["Ru–Si 3.07 Å, order 0.21"], "charge_on_the_first_reactants_atoms_e": 0.06, "structure_Å": "Ru 0.00 0.00 0.00; C 0.83 2.00 3.77; H 1.36 2.90 4.13; H 1.45 1.11 3.94; H -0.10 1.88 4.35; C 0.45 2.09 2.31; O -0.02 1.02 1.83; C 0.65 3.31 1.63; H 1.26 4.06 2.13; C 0.12 3.67 0.38; C 0.62 4.93 -0.28; H 1.12 4.66 -1.22; H 1.32 5.50 0.35; H -0.25 5.57 -0.55; O -0.75 3.03 -0.30; C 2.74 -2.39 2.41; H 2.59 -3.12 3.21; H 3.31 -2.86 1.59; H 3.33 -1.55 2.78; C 1.43 -1.87 1.85; O 1.57 -1.03 0.91; C 0.22 -2.33 2.40; H 0.29 -3.06 3.21; C -1.07 -1.97 1.98; C -2.27 -2.58 2.66; H -2.87 -1.77 3.10; H -2.90 -3.08 1.91; H -1.99 -3.29 3.45; O -1.36 -1.16 1.04; C 1.23 1.10 -0.90; O 1.99 1.75 -1.45; C -0.08 -1.14 -1.47; O -0.15 -1.85 -2.36; C -3.00 3.06 -1.57; H -4.07 2.88 -1.76; H -2.46 2.84 -2.51; H -2.83 4.12 -1.34; Si -2.38 1.93 -0.21; H -1.20 0.84 -0.77; C -2.75 2.40 1.56; H -2.19 3.26 1.94; H -3.83 2.62 1.62; H -2.55 1.54 2.22; C -3.55 0.45 -0.46; H -4.59 0.80 -0.29; H -3.34 -0.39 0.22; H -3.49 0.08 -1.50"}], "lowest_complexes_found": [{"what": "the products' complex", "enthalpy_over_the_free_reactants_at_298_K_kJ_mol": {"ωB97M-V": -46.6, "PW6B95-D3(BJ)": -37.8, "PBE0-D3(BJ)": -33.4, "r²SCAN-D4": -24.6, "range": "22.0 kJ/mol, 62% of their mean size", "signs": "agree"}, "entropy_at_298_K_J_mol_K": -176.7, "parting": ["Ru–O 2.24 Å, order 0.14", "Si–H 3.03 Å, order 0.02"], "forming": ["Ru–H 1.58 Å, order 0.88", "Si–O 1.73 Å, order 0.77; summed over that group's 2 donor atoms, 0.80"], "charge_on_the_first_reactants_atoms_e": -0.09}]}], "rates": {"°C": [100, 200, 300, 400], "log10_rate_constant_cm3_per_molecule_and_s": {"ωB97M-V": [-26.2, -24.0, -22.5, -21.4], "PW6B95-D3(BJ)": [-25.9, -23.8, -22.3, -21.3], "PBE0-D3(BJ)": [-26.0, -23.8, -22.4, -21.3], "r²SCAN-D4": [-26.3, -24.0, -22.5, -21.5], "range": [0.4, 0.2, 0.2, 0.2]}, "ωB97M-V_log10_chance_per_collision": [-16.7, -14.5, -13.0, -12.0], "ωB97M-V_limited_at_300_°C_by": "a saddle", "ωB97M-V_tunnelling_factor_at_the_highest_saddle": [1.0, 1.0, 1.0, 1.0]}, "doubts": ["Some of these results are doubtful; see the notes after them."], "notes_on_the_results": {"doubts": ["On the potential the singlet saddle's descent towards the reactants stops in a strained form, about 51 kJ/mol over them. The way between the two wasn't sought, so the barrier may be higher."]}, "run_times": ["search over shapes, conformers and spins, with the learned potential OrbMol-v2, 2 runs (27 to 33 atoms): 201 to 311 s each on 16 vCPUs (AMD EPYC).", "ωB97X-D3(BJ) relaxations and vibrations, and single points in four functionals, in PySCF (33 atoms): 7,561 s on 32 vCPUs (AMD EPYC).", "search over shapes, conformers and spins, with the learned potential OrbMol-v2, 2 runs (14 to 20 atoms): 17 to 145 s each on 4 vCPUs (AMD EPYC, Intel Xeon).", "ωB97X-D3(BJ) relaxations and vibrations, and single points in four functionals, in PySCF (14 atoms): 213 s on 4 vCPUs (AMD EPYC).", "ωB97X-D3(BJ) relaxations and vibrations, and single points in four functionals, in PySCF (20 atoms): 1,544 s on 16 vCPUs (AMD EPYC).", "ωB97X-D3(BJ) relaxations and vibrations, and single points in four functionals, in PySCF (27 atoms): 2,728 s on 8 vCPUs (AMD EPYC).", "search for a reaction's path, with the learned potential OrbMol-v2 (47 atoms): 3,983 s on 16 vCPUs (AMD EPYC).", "ωB97X-D3(BJ) saddle search and vibrations, and single points in four functionals, in PySCF (47 atoms): 26,569 s on 32 vCPUs (AMD EPYC).", "ωB97X-D3(BJ) relaxation of a complex, its vibrations, and single points in four functionals, in PySCF (47 atoms): 22,937 s on 32 vCPUs (Intel Xeon).", "search for a reaction's path, with the learned potential OrbMol-v2 (47 atoms): 2,706 s on 32 vCPUs (AMD EPYC)."]}